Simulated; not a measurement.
{"material": "I4/mmm MoSi₂(110) on R-3c Fe₂O₃(0001)", "family": "metals on semiconductors and insulators", "design": {"substrate": "Fe2O3", "film": "MoSi2", "fit": 1}, "method": "One abrupt interface between two stoichiometric slabs in vacuum, at 0 K, with the film strained to the substrate. Indices are on the axes of each space group's standard setting. Each crystal was relaxed beforehand in r²SCAN+rVV10 in VASP. The learned potential PET-MAD ranked its faces and endings, and with D3 chose the arrangement, and but for magnetic metals and some other magnets set the film's thinning and inner displacements and each slab's far face, which DFT holds as they are. r²SCAN+rVV10 in our DFT code (PAW, 480 eV, dipole correction) relaxed up to 6 Å on each side of the interface, and the same atoms of each slab alone, for up to three pairs of endings. The values are those of the pair with the highest work of separation less the cost of its two cuts, which is the potential's less what the bare slabs gain in DFT. Band edges are those of the unstrained bulk crystals in HSE06, plus any spin–orbit shift from r²SCAN in VASP, lined up by the atoms' potentials in each slab's middle, and followed to the interface along any field there.", "check_against_measurements": {"summary": "The barriers were compared with published measurements on 249 pairs, whatever face was measured and with a pair's two barriers related by its measured gap, and were 0.45 eV off for electrons and 0.53 for holes (root mean square), with the largest misses on wide gaps. Their differences between two substrates under one metal beat predicting none, though for electrons only narrowly without the gaps of over 5 eV, but those between two metals on one substrate didn't: they were 0.44 eV off against 0.38, though 70% of those measured at 0.2 eV or more had the right sign. The works were compared with those of 62 pairs, mostly from liquid drops on ceramics or glass and then raised by 28% (the median by which the solid metals' calculated surface energies exceed their liquids' measured surface tensions), and were 0.76 J/m² too high on average, most of all on nitrides, SiC and diamond, and their differences were worse than predicting none (1.04 against 0.54 J/m²). The dipole is unchecked. Where two metals' barriers were calculated to differ by 0.65 eV or more, the measured difference was typically a third of that, so a ranking of metals is the calculation's, and may not hold in real contacts. The 25 electron barriers that were calculated at 0.6 eV or less, with 1.5 eV or more for holes, were 0.5 eV too low on average. About a fifth of the library was added after this comparison: most of its magnets, ordered alloys and semimetals, every crystal of over 24 atoms, and those with Pr, Nd or a noble gas. Eleven electron barriers with those metals, seven of them Cr's, were then 0.77 eV off, or 0.43 without Cr on BN, which was 2.2 eV too low. Three more were stopped unfinished.", "properties": {"electron barrier": {"bar": "missed, with an error in a change of substrate of 0.63 eV, against a bar of 0.40 and 1.31 for predicting no change", "least_change_taken_as_resolved": "0.65 eV"}, "hole barrier": {"bar": "missed, with an error in a change of substrate of 0.80 eV, against a bar of 0.40 and 1.71 for predicting no change", "least_change_taken_as_resolved": "0.8 eV"}}, "failed": {"a barrier's change between two metals on one substrate": "an error of 0.44 eV, against a bar of 0.40 and 0.38 for predicting no change", "work of separation": "an error in a change of 1.04 J/m², against a bar of 0.45 and 0.54 for predicting no change"}}, "known_limit": "Against measurements of liquid metals on crystals with a gap, this method's works of separation did worse than predicting no change. They are those of ideal, clean faces, and can be many times the measured ones, above all on diamond, SiC and nitrides. Our DFT code often warns that a k-mesh, which is shifted off Γ, lacks the crystal's symmetry. For 107 bulk crystals with that warning, the HSE06 gaps were within 0.1 eV of VASP's. Its effect on the slabs is untested.", "warnings": ["HSE06 can miss a magnet's gap by over 1 eV. It makes those of iron(III)'s and chromium(III)'s oxides too wide, and those of manganese(II)'s compounds too narrow.", "Nothing tests how far the two crystals would react in time, or whether this interface could be grown. Other faces, endings or oxygen contents can give very different values."], "caution": "Some of these results are doubtful; see the notes after them.", "substrate": {"formula": "Fe2O3", "space_group": "R-3c", "lattice_lengths_A": [4.993, 4.993, 13.698], "face": "(0001)", "cells_in_the_ending": 1, "outer_planes_before_relaxing": "Fe, O₃ at 0.8 Å, Fe at 1.7 Å, Fe at 2.3 Å", "on_the_relaxed_bare_face": "each element's outermost atom lies at a depth of 0.0 Å for Fe and 0.3 Å for O", "space_group_note": "The group is that without the spins. The cell was relaxed in a magnetic order of lower symmetry.", "hse06_gap_eV": 3.44, "r2scan_rvv10_gap_without_spin_orbit_coupling_eV": 1.54, "spin_orbit_coupling_included": false, "bare_ionisation_energy_eV": 5.96, "bare_electron_affinity_eV": 2.52}, "film": {"formula": "MoSi2", "space_group": "I4/mmm", "lattice_lengths_A": [3.198, 3.198, 7.817], "face": "(110)", "cells_in_the_ending": 1, "outer_planes_before_relaxing": "MoSi₂, MoSi₂ at 2.3 Å", "on_the_relaxed_bare_face": "each element's outermost atom lies at a depth of 0.0 Å for Si and 0.1 Å for Mo", "note": "The lattice lengths are the unstrained crystal's, and the bare levels the strained film's.", "bare_work_function_eV": 4.13}, "fit": "4 cells of MoSi₂(110) on 3 of Fe₂O₃(0001), with [1-1-1] along [10-10], in 64.8 Å² and 222 atoms; the film is strained by −4.2% and −4.4% in the plane and +1.0% along its normal", "values": {"electron_barrier_eV": 1.08, "hole_barrier_eV": 2.36, "work_of_separation_J_per_m2": 1.89, "shortest_distance_across_A": 1.73, "interface_dipole_eV": 0.53}, "standard_errors": {}, "definitions": {"electron_barrier_eV": "The substrate's conduction edge less the Fermi level.", "hole_barrier_eV": "The Fermi level less the substrate's valence edge.", "work_of_separation_J_per_m2": "The energy to part the interface into two relaxed slabs, with the film still strained.", "shortest_distance_across_A": "The shortest distance between an atom of the substrate and one of the film.", "interface_dipole_eV": "How far joining raises the film's levels against the substrate's, from where a common vacuum level puts them."}, "search": ["the learned potential PET-MAD, with D3's dispersion, relaxed 32 placings, and has a work of separation of 1.65 J/m² for this one", "Fe₂O₃ ends, before relaxing and in one cell of its face, in Fe, O₃ at 0.8 Å, Fe at 1.7 Å, Fe at 2.3 Å", "MoSi₂ ends, before relaxing and in one cell of its face, in MoSi₂, MoSi₂ at 2.3 Å", "the potential has no spin, and was given Ga in place of Fe"], "other_endings": [], "bonding": "shortest distance across 1.73 Å (Si–O, the film's atom first); contacts within 1.17 times their covalent radii and 0.7 Å of both atoms' shortest: Si–O 3.1 per nm² at 1.73–1.75 Å, Mo–O 3.1 per nm² at 2.12–2.57 Å, Si–Fe 3.1 per nm² at 2.27–2.28 Å, Mo–Fe 3.1 per nm² at 2.49–2.80 Å", "magnetism": ["bulk Fe₂O₃ is antiferromagnetic, with 3.9 µB on Fe, which came lowest from 10 collinear starts in VASP's r²SCAN before it was relaxed, by 102 meV for each magnetic atom; longer and non-collinear orders weren't tried, and the real crystal's may differ", "in our DFT code's spheres, which differ from VASP's, its magnetic atoms nearest the interface have 2.9 to 3.0 µB on Fe, against 3.3 µB on Fe at the bare face; inside the slab they have 3.7 µB on Fe", "Fe₂O₃'s cells are counted as magnetic ones, and its slab's moments needn't cancel", "with spins started as in the bulk, the joined cell has −3.1 µB, and its parts 0.0"], "moments_of_the_structures_atoms_bohr_magnetons": [3.32, -0.02, -0.02, -0.02, -3.63, -3.76, 0.04, 0.04, 0.04, 3.68, 3.69, -0.0, -0.0, -0.0, -3.68, -3.69, 0.0, 0.0, 0.0, 3.69, 3.69, -0.0, -0.0, -0.0, -3.69, -3.69, 0.0, 0.0, 0.0, 3.69, 3.69, -0.0, -0.0, -0.0, -3.69, -3.69, 0.01, 0.01, 0.01, 3.67, 3.68, -0.01, -0.01, 0.02, -3.72, -3.64, -0.09, -0.09, -0.07, 2.87, 3.32, -0.02, -0.02, -0.02, -3.63, -3.76, 0.04, 0.04, 0.04, 3.68, 3.69, -0.0, -0.0, -0.0, -3.68, -3.69, 0.0, 0.0, 0.0, 3.69, 3.69, -0.0, -0.0, -0.0, -3.69, -3.69, 0.0, 0.0, 0.0, 3.69, 3.69, -0.0, -0.0, -0.0, -3.69, -3.69, 0.0, 0.01, 0.0, 3.67, 3.66, 0.02, -0.02, 0.01, -3.71, -3.6, -0.11, -0.08, -0.03, 3.02, 3.32, -0.02, -0.02, -0.02, -3.63, -3.76, 0.04, 0.04, 0.04, 3.68, 3.69, -0.0, -0.0, -0.0, -3.68, -3.69, 0.0, 0.0, 0.0, 3.69, 3.69, -0.0, -0.0, -0.0, -3.69, -3.69, 0.0, 0.0, 0.0, 3.69, 3.69, -0.0, -0.0, -0.0, -3.69, -3.69, -0.0, 0.0, 0.0, 3.68, 3.66, -0.0, -0.02, 0.01, -3.68, -3.64, -0.09, -0.13, -0.06, 2.97, 0.02, 0.0, 0.0, 0.0, -0.0, -0.0, 0.0, 0.0, 0.0, 0.0, -0.0, -0.0, 0.0, 0.0, -0.0, -0.06, -0.04, 0.0, 0.05, 0.0, 0.0, 0.02, -0.0, -0.0, 0.0, -0.0, -0.0, -0.01, 0.0, 0.0, -0.02, -0.0, 0.0, -0.05, -0.0, 0.0, 0.02, 0.0, 0.0, 0.0, -0.0, -0.0, 0.01, 0.0, 0.0, 0.01, -0.0, -0.0, 0.01, 0.0, 0.0, -0.05, 0.01, -0.04, 0.05, 0.0, 0.0, 0.01, -0.0, -0.0, 0.0, -0.0, -0.0, -0.0, 0.0, 0.0, -0.01, 0.0, 0.0, -0.09, 0.01, -0.0], "structure": {"cell_A": [[0.0, 8.647, 0.0], [-7.489, -4.324, 0.0], [0.0, 0.0, 48.0]], "symbols": "Fe O O O Fe Fe O O O Fe Fe O O O Fe Fe O O O Fe Fe O O O Fe Fe O O O Fe Fe O O O Fe Fe O O O Fe Fe O O O Fe Fe O O O Fe Fe O O O Fe Fe O O O Fe Fe O O O Fe Fe O O O Fe Fe O O O Fe Fe O O O Fe Fe O O O Fe Fe O O O Fe Fe O O O Fe Fe O O O Fe Fe O O O Fe Fe O O O Fe Fe O O O Fe Fe O O O Fe Fe O O O Fe Fe O O O Fe Fe O O O Fe Fe O O O Fe Fe O O O Fe Fe O O O Fe Mo Si Si Mo Si Si Mo Si Si Mo Si Si Mo Si Si Mo Si Si Mo Si Si Mo Si Si Mo Si Si Mo Si Si Mo Si Si Mo Si Si Mo Si Si Mo Si Si Mo Si Si Mo Si Si Mo Si Si Mo Si Si Mo Si Si Mo Si Si Mo Si Si Mo Si Si Mo Si Si Mo Si Si", "substrate_atoms": 150, "positions_from_the_learned_potential_A": [[-4.99, 0.0, 6.66], [-1.67, 2.76, 6.79], [-4.05, 1.5, 6.79], [-1.77, 0.06, 6.78], [-4.99, 2.88, 7.67], [-2.5, 1.44, 8.03], [-5.77, 1.54, 9.02], [-3.45, 2.88, 9.02], [-5.76, 4.22, 9.02], [-2.5, 4.32, 9.89], [-4.99, 2.88, 10.43], [-4.23, 1.33, 11.27], [-1.53, 0.0, 11.27], [-6.72, 3.0, 11.27], [-2.5, 1.44, 12.1], [-4.99, 0.0, 12.71], [-3.26, 0.11, 13.55], [-0.96, 1.44, 13.55], [-3.26, 2.77, 13.55], [-4.99, 2.88, 14.38], [-2.5, 1.44, 15.0], [-4.23, 4.21, 15.83], [-6.53, 2.88, 15.83], [-4.23, 1.55, 15.83], [-2.5, 4.32, 16.67], [-4.99, 2.88, 17.28], [-3.26, 3.0, 18.12], [-3.46, 0.0, 18.12], [-5.76, 1.33, 18.12], [-2.5, 1.44, 18.95], [-4.99, 0.0, 19.56], [-1.73, 2.77, 20.4], [-4.03, 1.44, 20.4], [-1.73, 0.11, 20.4], [-4.99, 2.88, 21.23], [-2.5, 1.44, 21.85], [-5.76, 1.55, 22.68], [-3.46, 2.88, 22.68], [-5.76, 4.21, 22.68], [-2.49, 4.32, 23.47], [-4.99, 2.89, 24.06], [-4.17, 1.37, 24.95], [-1.54, -0.03, 24.91], [-6.74, 3.01, 24.9], [-2.45, 1.43, 25.77], [-4.96, 0.04, 26.26], [-3.37, 0.18, 27.31], [-0.98, 1.44, 26.97], [-3.19, 2.97, 27.45], [-5.12, 2.97, 27.66], [-7.49, -4.32, 6.66], [-4.16, -1.56, 6.79], [-6.55, -2.82, 6.79], [-4.26, 4.39, 6.78], [-7.49, -1.44, 7.67], [-4.99, -2.88, 8.03], [-0.77, 1.54, 9.02], [-5.94, -1.44, 9.02], [-0.77, 4.22, 9.02], [-4.99, -0.0, 9.89], [-0.0, 2.88, 10.43], [-6.72, -3.0, 11.27], [-4.03, 4.32, 11.27], [-1.73, 3.0, 11.27], [-4.99, -2.88, 12.1], [-7.49, -4.32, 12.71], [-5.76, 4.44, 13.55], [-3.46, 5.76, 13.55], [-5.76, -1.55, 13.55], [-0.0, 2.88, 14.38], [-4.99, -2.88, 15.0], [-6.72, -0.11, 15.83], [-1.53, 2.88, 15.83], [-6.72, -2.77, 15.83], [-4.99, -0.0, 16.67], [-7.49, -1.44, 17.28], [-5.76, -1.33, 18.12], [-5.95, 4.32, 18.12], [-0.77, 1.33, 18.12], [-4.99, -2.88, 18.95], [-7.49, -4.32, 19.56], [-4.23, -1.55, 20.4], [-6.53, -2.88, 20.4], [-4.23, 4.44, 20.4], [-0.0, 2.88, 21.23], [-4.99, -2.88, 21.85], [-0.77, 1.55, 22.68], [-5.95, -1.44, 22.68], [-0.77, 4.21, 22.68], [-5.0, -0.0, 23.47], [-7.49, -1.43, 24.07], [-6.69, -2.95, 24.9], [-4.02, 4.32, 24.96], [-1.77, 3.02, 24.9], [-4.97, 5.77, 25.85], [-7.49, -4.3, 26.23], [-5.82, 4.53, 27.07], [-3.44, 5.75, 27.22], [-5.71, -1.42, 27.37], [-0.18, 2.93, 27.67], [-2.5, 4.32, 6.66], [-6.66, 2.76, 6.79], [-1.56, 5.82, 6.79], [-6.76, 0.06, 6.78], [-2.5, 7.21, 7.67], [-0.0, 5.76, 8.03], [-3.27, 5.87, 9.02], [-0.95, 7.2, 9.02], [-3.27, -0.1, 9.02], [-0.0, 8.65, 9.89], [-2.5, -1.44, 10.43], [-1.73, 5.65, 11.27], [-6.53, 0.0, 11.27], [-4.23, -1.33, 11.27], [-0.0, 5.76, 12.1], [-2.5, 4.32, 12.71], [-0.77, 4.44, 13.55], [-5.95, 1.44, 13.55], [-0.77, 7.09, 13.55], [-2.5, -1.44, 14.38], [-7.49, 1.44, 15.0], [-1.73, -0.11, 15.83], [-4.03, -1.44, 15.83], [-1.73, 5.88, 15.83], [-0.0, -0.0, 16.67], [-2.5, -1.44, 17.28], [-0.77, 7.32, 18.12], [-0.96, 4.32, 18.12], [-3.26, 5.65, 18.12], [-0.0, 5.76, 18.95], [-2.5, 4.32, 19.56], [-6.72, 2.77, 20.4], [-1.53, 5.76, 20.4], [-6.72, 0.11, 20.4], [-2.5, -1.44, 21.23], [-7.49, 1.44, 21.85], [-3.26, 5.88, 22.68], [-0.96, 7.21, 22.68], [-3.26, -0.11, 22.68], [-7.49, 4.32, 23.46], [-2.5, 7.2, 24.05], [-1.72, 5.7, 24.91], [-6.48, 0.0, 24.92], [-4.22, -1.32, 24.99], [-7.46, 1.46, 25.85], [-2.49, 4.4, 26.23], [-0.81, 4.51, 27.01], [-5.91, 1.46, 27.05], [-0.66, 7.23, 27.32], [-2.45, -1.4, 27.68], [-5.98, 3.97, 41.23], [-7.24, -2.5, 41.34], [-4.72, 1.79, 41.34], [-0.37, 7.21, 39.01], [-5.36, 2.88, 39.05], [-6.61, -3.6, 39.05], [-5.99, 3.96, 36.75], [-7.23, -2.52, 36.75], [-4.74, 1.8, 36.75], [-0.37, 7.21, 34.47], [-5.36, 2.88, 34.48], [-6.61, -3.6, 34.49], [-5.98, 3.96, 32.2], [-7.22, -2.52, 32.25], [-4.71, 1.79, 32.18], [-0.41, 7.21, 29.9], [-5.35, 2.86, 30.06], [-6.62, -3.57, 29.98], [-5.98, -0.36, 41.23], [-7.24, 1.82, 41.34], [-4.72, -2.53, 41.34], [-0.37, 2.89, 39.01], [-5.36, -1.44, 39.05], [-6.61, 0.73, 39.05], [-5.99, -0.36, 36.75], [-7.23, 1.8, 36.75], [-4.74, -2.52, 36.75], [-0.37, 2.88, 34.5], [-5.36, -1.45, 34.47], [-6.61, 0.72, 34.47], [-5.99, -0.33, 32.26], [-7.24, 1.8, 32.17], [-4.75, -2.5, 32.1], [-0.36, 2.89, 30.13], [-5.48, -1.43, 29.14], [-6.59, 0.66, 29.93], [-2.24, 6.13, 41.23], [-3.49, -0.34, 41.34], [-0.98, 3.95, 41.34], [-4.11, 5.05, 39.01], [-1.62, 5.05, 39.05], [-2.87, -1.44, 39.05], [-2.24, 6.13, 36.75], [-3.49, -0.36, 36.75], [-1.0, 3.96, 36.75], [-4.11, 5.05, 34.46], [-1.62, 5.05, 34.49], [-2.87, -1.44, 34.48], [-2.25, 6.13, 32.21], [-3.52, -0.33, 32.18], [-1.01, 3.96, 32.25], [-4.12, 5.05, 29.88], [-1.62, 4.99, 29.99], [-2.94, -1.45, 30.1], [-2.24, 1.81, 41.23], [-3.49, 3.98, 41.34], [-0.98, -0.37, 41.34], [-4.11, 0.72, 39.01], [-1.62, 0.72, 39.05], [-2.87, 2.89, 39.05], [-2.24, 1.8, 36.75], [-3.49, 3.97, 36.75], [-1.0, -0.36, 36.75], [-4.11, 0.72, 34.48], [-1.62, 0.72, 34.47], [-2.87, 2.89, 34.48], [-2.23, 1.78, 32.27], [-3.47, 3.95, 32.1], [-0.99, -0.36, 32.18], [-4.09, 0.71, 29.86], [-1.62, 0.81, 29.97], [-2.78, 2.87, 29.19]], "relaxed_positions_A": [[-4.99, 0.0, 6.66], [-1.67, 2.76, 6.79], [-4.05, 1.5, 6.79], [-1.77, 0.06, 6.78], [-4.99, 2.88, 7.67], [-2.5, 1.44, 8.03], [-5.77, 1.54, 9.02], [-3.45, 2.88, 9.02], [-5.76, 4.22, 9.02], [-2.5, 4.32, 9.89], [-4.99, 2.88, 10.43], [-4.23, 1.33, 11.27], [-1.53, 0.0, 11.27], [-6.72, 3.0, 11.27], [-2.5, 1.44, 12.1], [-4.99, 0.0, 12.71], [-3.26, 0.11, 13.55], [-0.96, 1.44, 13.55], [-3.26, 2.77, 13.55], [-4.99, 2.88, 14.38], [-2.5, 1.44, 15.0], [-4.23, 4.21, 15.83], [-6.53, 2.88, 15.83], [-4.23, 1.55, 15.83], [-2.5, 4.32, 16.67], [-4.99, 2.88, 17.28], [-3.26, 3.0, 18.12], [-3.46, 0.0, 18.12], [-5.76, 1.33, 18.12], [-2.5, 1.44, 18.95], [-4.99, 0.0, 19.56], [-1.73, 2.77, 20.4], [-4.03, 1.44, 20.4], [-1.73, 0.11, 20.4], [-4.99, 2.88, 21.23], [-2.5, 1.44, 21.85], [-5.76, 1.55, 22.68], [-3.46, 2.88, 22.68], [-5.76, 4.21, 22.68], [-2.49, 4.32, 23.5], [-4.99, 2.88, 24.13], [-4.16, 1.36, 24.98], [-1.56, -0.02, 25.01], [-6.74, 2.99, 24.96], [-2.45, 1.45, 25.94], [-4.92, 0.06, 26.34], [-3.38, 0.2, 27.44], [-0.91, 1.42, 27.14], [-3.06, 2.91, 27.44], [-5.02, 2.93, 27.76], [-7.49, -4.32, 6.66], [-4.16, -1.56, 6.79], [-6.55, -2.82, 6.79], [-4.26, 4.39, 6.78], [-7.49, -1.44, 7.67], [-4.99, -2.88, 8.03], [-0.77, 1.54, 9.02], [-5.94, -1.44, 9.02], [-0.77, 4.22, 9.02], [-4.99, -0.0, 9.89], [-0.0, 2.88, 10.43], [-6.72, -3.0, 11.27], [-4.03, 4.32, 11.27], [-1.73, 3.0, 11.27], [-4.99, -2.88, 12.1], [-7.49, -4.32, 12.71], [-5.76, 4.44, 13.55], [-3.46, 5.76, 13.55], [-5.76, -1.55, 13.55], [0.0, 2.88, 14.38], [-4.99, -2.88, 15.0], [-6.72, -0.11, 15.83], [-1.53, 2.88, 15.83], [-6.72, -2.77, 15.83], [-4.99, 0.0, 16.67], [-7.49, -1.44, 17.28], [-5.76, -1.33, 18.12], [-5.95, 4.32, 18.12], [-0.77, 1.33, 18.12], [-4.99, -2.88, 18.95], [-7.49, -4.32, 19.56], [-4.23, -1.55, 20.4], [-6.53, -2.88, 20.4], [-4.23, 4.44, 20.4], [0.0, 2.88, 21.23], [-4.99, -2.88, 21.85], [-0.77, 1.55, 22.68], [-5.95, -1.44, 22.68], [-0.77, 4.21, 22.68], [-5.0, -0.01, 23.51], [-7.5, -1.46, 24.12], [-6.68, -2.96, 24.97], [-4.03, 4.33, 24.98], [-1.74, 3.0, 24.97], [-4.98, 5.74, 25.92], [-7.49, -4.36, 26.36], [-5.79, 4.47, 27.16], [-3.45, 5.7, 27.36], [-5.65, -1.43, 27.51], [-0.08, 2.94, 27.56], [-2.5, 4.32, 6.66], [-6.66, 2.76, 6.79], [-1.56, 5.82, 6.79], [-6.76, 0.06, 6.78], [-2.5, 7.21, 7.67], [-0.0, 5.76, 8.03], [-3.27, 5.87, 9.02], [-0.95, 7.2, 9.02], [-3.27, -0.1, 9.02], [-0.0, 8.65, 9.89], [-2.5, -1.44, 10.43], [-1.73, 5.65, 11.27], [-6.53, 0.0, 11.27], [-4.23, -1.33, 11.27], [0.0, 5.76, 12.1], [-2.5, 4.32, 12.71], [-0.77, 4.44, 13.55], [-5.95, 1.44, 13.55], [-0.77, 7.09, 13.55], [-2.5, -1.44, 14.38], [-7.49, 1.44, 15.0], [-1.73, -0.11, 15.83], [-4.03, -1.44, 15.83], [-1.73, 5.88, 15.83], [0.0, 0.0, 16.67], [-2.5, -1.44, 17.28], [-0.77, 7.32, 18.12], [-0.96, 4.32, 18.12], [-3.26, 5.65, 18.12], [0.0, 5.76, 18.95], [-2.5, 4.32, 19.56], [-6.72, 2.77, 20.4], [-1.53, 5.76, 20.4], [-6.72, 0.11, 20.4], [-2.5, -1.44, 21.23], [-7.49, 1.44, 21.85], [-3.26, 5.88, 22.68], [-0.96, 7.21, 22.68], [-3.26, -0.11, 22.68], [-7.49, 4.32, 23.52], [-2.51, 7.22, 24.12], [-1.7, 5.72, 24.98], [-6.51, -0.03, 24.97], [-4.21, -1.34, 25.04], [-7.42, 1.42, 25.89], [-2.48, 4.45, 26.3], [-0.8, 4.54, 27.16], [-5.89, 1.47, 27.12], [-0.61, 7.29, 27.65], [-2.49, -1.42, 27.86], [-5.99, 3.97, 41.25], [-7.25, -2.5, 41.36], [-4.73, 1.79, 41.36], [-0.38, 7.21, 39.03], [-5.37, 2.89, 39.07], [-6.62, -3.6, 39.07], [-6.0, 3.97, 36.77], [-7.24, -2.52, 36.77], [-4.75, 1.8, 36.77], [-0.38, 7.21, 34.49], [-5.37, 2.89, 34.48], [-6.61, -3.6, 34.49], [-6.0, 3.96, 32.19], [-7.23, -2.51, 32.2], [-4.73, 1.8, 32.16], [-0.45, 7.21, 29.77], [-5.4, 2.87, 30.0], [-6.58, -3.55, 29.97], [-5.99, -0.35, 41.25], [-7.25, 1.82, 41.36], [-4.73, -2.53, 41.36], [-0.38, 2.89, 39.03], [-5.37, -1.44, 39.07], [-6.62, 0.73, 39.07], [-6.0, -0.36, 36.77], [-7.24, 1.81, 36.77], [-4.75, -2.52, 36.77], [-0.38, 2.89, 34.49], [-5.37, -1.44, 34.48], [-6.61, 0.72, 34.46], [-6.0, -0.33, 32.23], [-7.25, 1.81, 32.17], [-4.75, -2.52, 32.1], [-0.37, 2.89, 30.04], [-5.43, -1.44, 29.24], [-6.58, 0.68, 29.94], [-2.24, 6.13, 41.25], [-3.5, -0.34, 41.36], [-0.99, 3.96, 41.36], [-4.12, 5.05, 39.03], [-1.62, 5.05, 39.07], [-2.87, -1.43, 39.07], [-2.25, 6.13, 36.77], [-3.5, -0.36, 36.77], [-1.0, 3.97, 36.77], [-4.12, 5.05, 34.46], [-1.63, 5.05, 34.49], [-2.87, -1.44, 34.49], [-2.25, 6.13, 32.19], [-3.53, -0.33, 32.19], [-1.02, 3.95, 32.21], [-4.11, 5.05, 29.82], [-1.63, 4.98, 29.98], [-3.0, -1.44, 30.08], [-2.24, 1.81, 41.25], [-3.5, 3.99, 41.36], [-0.99, -0.37, 41.36], [-4.12, 0.73, 39.03], [-1.62, 0.72, 39.07], [-2.87, 2.89, 39.07], [-2.25, 1.8, 36.77], [-3.5, 3.97, 36.77], [-1.0, -0.36, 36.77], [-4.12, 0.72, 34.49], [-1.63, 0.73, 34.46], [-2.88, 2.89, 34.49], [-2.25, 1.79, 32.25], [-3.5, 3.96, 32.09], [-1.0, -0.37, 32.18], [-4.1, 0.72, 29.85], [-1.64, 0.81, 30.0], [-2.78, 2.87, 29.15]], "largest_force_eV_per_A": 0.079}, "notes_on_the_results": {"warnings": ["The slab of Fe₂O₃ carries a field, by which its levels are put 0.19 eV lower at the interface than in its middle. The values are less sure for that."]}, "run_times": ["structure search with the learned potential PET-MAD and D3 (222 atoms): 410 s on 16 vCPUs (Intel Xeon).", "r²SCAN+rVV10 potentials and edges of a bulk crystal in our DFT code (10 atoms): 8 s on 16 vCPUs (AMD EPYC).", "HSE06 band edges of a bulk crystal in our DFT code (10 atoms): 16 s on 16 vCPUs (AMD EPYC).", "r²SCAN+rVV10 relaxation of a slab in our DFT code, 3 runs (72 to 222 atoms): 48 to 3,308 s each on 16 vCPUs (AMD EPYC, Intel Xeon).", "r²SCAN+rVV10 single point of a slab in our DFT code, 2 runs (150 to 222 atoms): 175 to 989 s each on 60 vCPUs (Intel Xeon).", "r²SCAN+rVV10 single point of a slab in our DFT code (72 atoms): 32 s on 16 vCPUs (AMD EPYC)."]}